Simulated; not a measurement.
{"title": "Ordered monolayers of R–SH (R = octyl) on bare TiN(100)", "method": "Plane-wave PAW DFT in VASP 6.6.1, at 0 K with no vibrations. rev-vdW-DF2 relaxed the structures, and r²SCAN+rVV10, optB88-vdW and BEEF-vdW are single points on those. The three vdW-DFs use VASP's recommended PAW datasets at 500 eV, and r²SCAN+rVV10 harder ones at 600 eV. The single points have real-space projectors, a dipole correction and on a metal a finer mesh of k-points than the relaxations. Smearing is Gaussian, of 0.15 eV on a metal and otherwise 0.03, and energies are extrapolated to none. At each density, rigid molecules with extended chains were packed from random starts, the learned potential PET-MAD-S with D3 relaxed and varied the best of those, and DFT relaxed the lowest few. The free molecule is the lowest of up to four conformers, with its chain extended. Where a layer seemed to lie too high it had a further start, which was built from a like layer with another tail or on a like face, or came from a longer search on the potential.", "known_errors": "This kind of calculation missed our marks against measured monolayers, each of which was compared at its measured density, or else at the one with the lowest energy per molecule. For 33 layers the change of work function was off by 0.5 to 0.6 eV (69 to 87%, by the functional), mostly too negative, which is about as poor as guessing one value. Only 8 of those were measured from a clean face, and there rev-vdW-DF2 was off by 0.4 eV (56%). The tilts of 22 were off by 23° (109%), mostly too large. The thicknesses of 13 were off by 18%, and the densities of 18 by 19%, both mostly too small. The energies are unchecked. A second, harder search of 55 random layers found a packing over 0.1 eV lower for 3 of them, by up to 0.3 eV (16%). It moved their changes of work function, which depend strongly on the packing, by about 0.14 eV (12%) on average, and by up to 1.6 eV. Finer k-points moved 16 layers' energies by at most 0.02 eV (0.3% on average). The layer is a perfect crystal with at most three molecules in its cell, on a flat face. So small a cell can space the heads unevenly, which overstates a layer's crowding. A real layer has disordered chains, domains and pinholes, and may rebuild the face, as thiolates do on Cu, Ag and Au by binding adatoms. The search started from the stated form of the head, with acidic protons free to move, so another form may be lower. No barrier to forming the layer, or to its falling apart, was calculated. The energies leave out the entropy that a gas loses on binding, and any solvent, so they don't by themselves say which density forms. ", "face": {"name": "bare TiN(100)", "made": "The slab was cut from the bulk crystal, with 4 atomic layers. The lowest 2 are held at the bulk's places. It keeps the lattice constants of r²SCAN+rVV10, and was relaxed again in each layer's own cell."}, "molecule": {"formula": "C₈H₁₈S", "smiles": "SCCCCCCCC", "R": "octyl"}, "equation": "R–SH → RS* + ½ H₂", "notation": "* marks what is on the face, and a negative energy is downhill from the clean face and the gas. A tilt is from the face's normal, and the thickness runs from the clean face's highest atom to each molecule's highest, both other than H, and is averaged over the cell's molecules. The change of work function is that of the vacuum level over the face, against that under the slab.", "layers": [{"molecules_per_nm²": 4.48, "area_per_molecule_Å²": 22.3, "molecules_in_the_cell": 2, "k_points": "6×6", "energy_of_the_equation_per_molecule_eV": {"rev-vdW-DF2": -1.78, "r²SCAN+rVV10": -1.94, "optB88-vdW": -2.13, "BEEF-vdW": -1.35}, "energy_per_area_in_rev-vdW-DF2_eV_per_nm²": -8.0, "change_of_work_function_eV": {"rev-vdW-DF2": 0.87, "r²SCAN+rVV10": 1.08, "optB88-vdW": 0.93, "BEEF-vdW": 1.02}, "work_function_of_the_clean_slab_eV": {"rev-vdW-DF2": 3.19, "r²SCAN+rVV10": 2.78, "optB88-vdW": 3.18, "BEEF-vdW": 3.14}, "tilt_of_each_tail_degrees": [40, 41], "thickness_Å": 10.0, "gauche_bonds_within_the_cell's_tails": 0, "each_molecule's_bonds_to_the_face_Å": ["S–Ti 2.58, S–Ti 2.66", "S–Ti 2.54, S–Ti 2.70"], "packings_relaxed_with_the_potential": 80, "DFT's_other_packings_above_it_eV_per_molecule": [0.04, 0.11]}, {"molecules_per_nm²": 3.74, "area_per_molecule_Å²": 26.8, "molecules_in_the_cell": 1, "k_points": "7×10", "energy_of_the_equation_per_molecule_eV": {"rev-vdW-DF2": -1.72, "r²SCAN+rVV10": -1.9, "optB88-vdW": -2.08, "BEEF-vdW": -1.41}, "energy_per_area_in_rev-vdW-DF2_eV_per_nm²": -6.4, "change_of_work_function_eV": {"rev-vdW-DF2": 1.34, "r²SCAN+rVV10": 1.59, "optB88-vdW": 1.38, "BEEF-vdW": 1.47}, "work_function_of_the_clean_slab_eV": {"rev-vdW-DF2": 3.2, "r²SCAN+rVV10": 2.79, "optB88-vdW": 3.2, "BEEF-vdW": 3.15}, "tilt_of_each_tail_degrees": [47], "thickness_Å": 9.3, "gauche_bonds_within_the_cell's_tails": 0, "each_molecule's_bonds_to_the_face_Å": ["S–Ti 2.40"], "packings_relaxed_with_the_potential": 54, "DFT's_other_packings_above_it_eV_per_molecule": [0.0, 0.03]}, {"molecules_per_nm²": 3.2, "area_per_molecule_Å²": 31.2, "molecules_in_the_cell": 2, "k_points": "5×6", "energy_of_the_equation_per_molecule_eV": {"rev-vdW-DF2": -1.8, "r²SCAN+rVV10": -1.96, "optB88-vdW": -2.14, "BEEF-vdW": -1.44}, "energy_per_area_in_rev-vdW-DF2_eV_per_nm²": -5.8, "change_of_work_function_eV": {"rev-vdW-DF2": 0.8, "r²SCAN+rVV10": 1.0, "optB88-vdW": 0.85, "BEEF-vdW": 0.92}, "work_function_of_the_clean_slab_eV": {"rev-vdW-DF2": 3.19, "r²SCAN+rVV10": 2.79, "optB88-vdW": 3.19, "BEEF-vdW": 3.15}, "tilt_of_each_tail_degrees": [55, 56], "thickness_Å": 8.0, "gauche_bonds_within_the_cell's_tails": 0, "each_molecule's_bonds_to_the_face_Å": ["S–Ti 2.60, S–Ti 2.65", "S–Ti 2.58, S–Ti 2.71"], "packings_relaxed_with_the_potential": 80, "DFT's_other_packings_above_it_eV_per_molecule": [0.11, 0.2, 0.27]}], "between_the_densities": {"molecules_per_nm²_with_the_lowest_energy_per_molecule": {"rev-vdW-DF2": 3.2, "r²SCAN+rVV10": 3.2, "optB88-vdW": 3.2, "BEEF-vdW": 3.2}, "one_density_is_within_0.05_eV_of_the_lowest_in_every_method": true, "energy_of_each_added_molecule_eV": {"from 3.20 to 3.74 per nm²": {"rev-vdW-DF2": -1.2, "r²SCAN+rVV10": -1.5, "optB88-vdW": -1.7, "BEEF-vdW": -1.2}, "from 3.74 to 4.48 per nm²": {"rev-vdW-DF2": -2.0, "r²SCAN+rVV10": -2.1, "optB88-vdW": -2.4, "BEEF-vdW": -1.1}}, "note": "An added molecule's energy is a small difference between two layers, which magnifies their errors several times."}, "structure_of_one_layer": {"molecules_per_nm²": 4.48, "cell_Å": [[5.799, 3.314, 0.0], [-3.314, 5.799, 0.0], [0.0, 0.0, 36.0]], "atoms_Å": ["Ti -0.41 2.07 1.00 held", "N 1.66 2.49 1.00 held", "Ti 1.66 2.49 3.11 held", "N 3.73 2.90 3.11 held", "Ti 3.72 2.90 5.27", "N 0.00 0.00 5.27", "Ti -0.02 0.05 7.39", "N 2.93 7.11 7.26", "Ti 1.24 4.56 1.00 held", "N 3.31 4.97 1.00 held", "Ti 3.31 4.97 3.11 held", "N -0.41 2.07 3.11 held", "Ti -0.43 2.04 5.22", "N 1.65 2.48 5.28", "Ti 1.66 2.43 7.39", "N -1.18 6.18 7.29", "Ti 2.90 7.04 1.00 held", "N -0.83 4.14 1.00 held", "Ti -0.83 4.14 3.11 held", "N 1.24 4.56 3.11 held", "Ti 1.27 4.54 5.23", "N 3.31 4.97 5.27", "Ti 3.27 4.97 7.39", "N 3.73 2.90 7.47", "Ti -1.24 6.21 1.00 held", "N 0.83 6.63 1.00 held", "Ti 0.83 6.63 3.11 held", "N 2.90 7.04 3.11 held", "Ti 2.88 7.06 5.22", "N -0.83 4.14 5.24", "Ti -0.83 4.15 7.22", "N -0.48 2.10 7.27", "Ti 3.73 2.90 1.00 held", "N 0.00 0.00 1.00 held", "Ti 0.00 0.00 3.11 held", "N -1.24 6.21 3.11 held", "Ti -1.23 6.24 5.23", "N 0.83 6.62 5.28", "Ti 0.88 6.62 7.38", "N 1.21 4.49 7.31", "S 0.60 1.31 9.55", "C 1.74 0.26 10.53", "C 1.00 -0.42 11.68", "C 1.90 -1.41 12.43", "C 1.21 -2.12 13.59", "C 2.16 -3.06 14.34", "C 1.55 -3.74 15.56", "C 2.52 -4.67 16.28", "C 1.93 -5.34 17.52", "H 2.57 0.88 10.89", "H 2.17 -0.51 9.85", "H 0.12 -0.95 11.28", "H 0.62 0.35 12.38", "H 2.79 -0.89 12.81", "H 2.27 -2.17 11.71", "H 0.34 -2.69 13.22", "H 0.80 -1.37 14.30", "H 2.53 -3.83 13.64", "H 3.06 -2.49 14.65", "H 1.19 -2.97 16.27", "H 0.65 -4.31 15.26", "H 3.43 -4.10 16.56", "H 2.87 -5.45 15.57", "H 1.04 -5.93 17.27", "H 2.66 -6.02 18.00", "H 1.63 -4.59 18.27", "S -3.42 2.69 9.54", "C -4.04 1.46 10.73", "C -2.94 0.62 11.38", "C -3.50 -0.12 12.60", "C -2.49 -1.00 13.35", "C -3.12 -1.68 14.56", "C -2.18 -2.60 15.34", "C -2.86 -3.29 16.52", "C -1.93 -4.21 17.30", "H -4.78 0.79 10.23", "H -4.59 2.03 11.50", "H -2.11 1.28 11.69", "H -2.52 -0.09 10.65", "H -4.36 -0.74 12.29", "H -3.91 0.62 13.31", "H -1.63 -0.38 13.67", "H -2.07 -1.76 12.66", "H -3.52 -0.90 15.24", "H -4.00 -2.26 14.23", "H -1.77 -3.37 14.66", "H -1.31 -2.03 15.70", "H -3.73 -3.86 16.16", "H -3.27 -2.52 17.20", "H -1.07 -3.66 17.72", "H -2.45 -4.71 18.13", "H -1.52 -5.00 16.65"]}, "run_times": ["rev-vdW-DF2 relaxation of a molecule in VASP, with the learned potential PET-MAD-S choosing the steps, 2 runs (27 atoms): 268 to 273 s each on 32 vCPUs (AMD EPYC).", "single points of a molecule in VASP, in rev-vdW-DF2, optB88-vdW, BEEF-vdW (27 atoms): 271 s on 32 vCPUs (AMD EPYC).", "single points of a molecule in VASP, in r²SCAN+rVV10 (27 atoms): 659 s on 32 vCPUs (AMD EPYC).", "rev-vdW-DF2 relaxation of a molecule in VASP, with the learned potential PET-MAD-S choosing the steps (2 atoms): 160 s on 8 vCPUs (AMD EPYC).", "single points of a molecule in VASP, in rev-vdW-DF2, optB88-vdW, BEEF-vdW (2 atoms): 206 s on 8 vCPUs (AMD EPYC).", "single points of a molecule in VASP, in r²SCAN+rVV10 (2 atoms): 183 s on 8 vCPUs (AMD EPYC).", "search over packings with the learned potential PET-MAD-S and D3, 3 runs (92 to 108 atoms): 368 to 750 s each on 32 vCPUs (AMD EPYC).", "rev-vdW-DF2 relaxation in VASP, with the learned potential PET-MAD-S choosing the steps, 9 runs (56 to 108 atoms): 2,166 to 7,501 s each on 32 vCPUs (AMD EPYC, Intel Xeon).", "rev-vdW-DF2 relaxation in VASP, with the learned potential PET-MAD-S choosing the steps, 8 runs (24 to 50 atoms): 1,762 to 5,385 s each on 16 vCPUs (AMD EPYC, Intel Xeon).", "single points in VASP, in rev-vdW-DF2, optB88-vdW, BEEF-vdW, 4 runs (56 to 108 atoms): 2,340 to 5,674 s each on 32 vCPUs (AMD EPYC).", "single points in VASP, in rev-vdW-DF2, optB88-vdW, BEEF-vdW, 4 runs (24 to 50 atoms): 2,056 to 4,457 s each on 16 vCPUs (AMD EPYC).", "single points in VASP, in r²SCAN+rVV10, 6 runs (24 to 108 atoms): 2,688 to 11,643 s each on 32 vCPUs (AMD EPYC, Intel Xeon).", "single points in VASP, in rev-vdW-DF2, with spin, 2 runs (92 to 108 atoms): 1,537 to 2,498 s each on 32 vCPUs (AMD EPYC).", "search over packings with the learned potential PET-MAD-S and D3 (50 atoms): 221 s on 16 vCPUs (AMD EPYC).", "single points in VASP, in rev-vdW-DF2, with spin (50 atoms): 771 s on 16 vCPUs (AMD EPYC)."]}